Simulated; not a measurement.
{"formula": "RhPt3Si4", "space_group": "Pm", "property": "Bader charges", "method": {"name": "r²SCAN, with Bader's analysis of the density", "program": "our DFT code", "known_error": "In our tests on over 100 crystals, our DFT code's and VASP's mean charges of an element differed by 0.01 e in the median, and by about 0.3 e at most, in perchlorates, where our DFT code's match a calculation with all the electrons."}, "notes": ["Sites are numbered by element in the order of the structure's list, and are given only where an element's atoms differ by 0.05 e or more.", "A Bader charge is not an oxidation state: in a salt it's usually smaller, and in an alloy it also counts how the atoms share the space.", "Our own script averages the atoms' charges, and gives any maximum of the density on a bond between two like atoms of a non-metal or metalloid to those atoms.", "Electrons between the atoms, as in an electride, count as an atom's unless the density has a maximum there.", "The values leave out spin–orbit coupling."], "structure": {"cell": {"a": 5.514, "b": 3.553, "c": 6, "beta": 90.31}, "sites": [["Rh", "1a", 0, 0, 0], ["Pt", "1a", 0.4992, 0, 0.1079], ["Pt", "1b", 0.493, 0.5, 0.499], ["Pt", "1b", 0.9945, 0.5, 0.6117], ["Si", "1a", 0.3144, 0, 0.7271], ["Si", "1a", 0.826, 0, 0.3779], ["Si", "1b", 0.1707, 0.5, 0.219], ["Si", "1b", 0.6844, 0.5, 0.8892]], "relaxed_in": "r²SCAN", "starting_structure": "a guess, made by putting other elements into another crystal's structure, and relaxing or resizing it with learned potentials"}, "values": {"mean_charges_e": {"Rh": -0.77, "Pt": -1.2, "Si": 1.09}, "charges_of_unlike_sites_e": {"Pt1": -1.25, "Pt2": -1.13, "Pt3": -1.23, "Si1": 1.12, "Si2": 1.11, "Si3": 1.0, "Si4": 1.15}, "mean_basin_volumes_Å3": {"Rh": 16.6, "Pt": 19.7, "Si": 10.5}}, "ground_state": {"method": "r²SCAN", "program": "our DFT code", "energy_above_hull_meV_per_atom": 0, "magnetic_order": "none"}, "run_times": {"this_property": ["Our DFT code, r²SCAN single point with Bader charges (8 atoms, 720 k-points): 22 s on 16 vCPUs (AMD EPYC)."]}}